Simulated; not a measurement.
{"formula": "BaV2O2F8", "space_group": "P-1", "property": "lattice thermal conductivity", "of": {"temperature_K": 300}, "method": {"name": "the phonons' Boltzmann equation with three-phonon, four-phonon and isotope scattering, and wave-like tunnelling between branches, on forces from r²SCAN+rVV10", "program": "The DFT code, phono3py 4.13 and FourPhonon 1.3, with our own scripts for the force constants", "known_error": "In our test of r²SCAN near 300 K on 44 crystals that are bonded in three dimensions, it lay typically 13% above single crystals' measured values and 50% above polycrystals', and one in ten was off by a factor of 2."}, "notes": ["The crystal is taken as perfectly ordered, and any mixing of its elements on one kind of site, as in a solid solution, would usually lower the conductivity, and greatly if their masses differ widely.", "The conductivity is a mean over directions, for the perfect lattice as it is at 0 K, whether or not that survives to this temperature.", "The force constants were fitted to the forces in 142 randomly displaced supercells, with Born charges found by perturbation theory with r²SCAN.", "The strongest bonds set the cubic forces' share, which says little of a loosely held atom.", "The carriers' medians are weighted by the heat that each mode carries, and that of the free path needn't be the product of the other two. These medians follow whichever modes still carry the heat, so more scattering can raise them.", "Branches are counted from the lowest at each wavevector.", "The phonons' mesh has 693 wavevectors, and a listed mode's share of the heat is that of all its equivalent wavevectors together. The modes nearest Γ also stand for the longer waves that the mesh misses, so their shares, and those of the lowest frequencies, depend on the mesh.", "Tunnelling between branches is in the conductivity, and is left out of the shares of the heat and of the medians.", "An element's sites are numbered in the order in which the structure lists them.", "Wavevectors q are in the reciprocal axes of the conventional cell.", "The remaining notes are on the crystal's structure and ground state.", "In our tests on thirteen oxides of pentavalent V, the gap in r²SCAN was from 13% narrower than the measured one to 30% wider, and more often wider."], "caution": "The crystal's structure or ground state is in some doubt; see the notes after the results.", "structure": {"cell": {"a": 4.838, "b": 5.926, "c": 6.603, "alpha": 107.63, "beta": 107.34, "gamma": 93.85}, "sites": [["Ba", "1a", 0, 0, 0], ["V", "2i", 0.3256, 0.3494, 0.7151], ["O", "2i", 0.3539, 0.2678, 0.4745], ["F", "2i", -0.0325, 0.2023, 0.6722], ["F", "2i", 0.1896, 0.626, 0.7365], ["F", "2i", 0.3119, 0.4667, 0.0977], ["F", "2i", 0.5414, 0.8891, 0.1761]], "relaxed_in": "r²SCAN+rVV10", "starting_structure": "a guess, made by putting other elements into another crystal's structure, and relaxing or resizing it with learned potentials"}, "values": {"conductivity_W_per_m_K": 1.6, "conductivity_by_axis_W_per_m_K": {"a": 1.5, "b": 1.8, "c": 1.5}, "principal_conductivities_W_per_m_K": [1.4, 1.5, 1.9], "isotopically_pure_conductivity_W_per_m_K": 1.6, "conductivity_in_100_nm_grains_W_per_m_K": 1.4, "conductivity_by_axis_within_one_100_nm_grain_W_per_m_K": {"a": 1.3, "b": 1.6, "c": 1.3}, "frequency_below_which_heat_is_carried_in_100_nm_grains_cm-1": {"50%": 54, "90%": 576}, "percent_of_heat_by_the_lowest_three_branches_in_100_nm_grains": 70, "lattice_thermal_diffusivity_mm2_per_s": 0.63, "isochoric_heat_capacity_MJ_per_m3_K": 2.51, "heat_carriers": {"median_free_path_nm": 8.9, "median_speed_km_per_s": 2.3, "median_lifetime_ps": 3.7, "percent_of_heat_capacity_that_carries_half_the_heat": 1.3}, "frequency_below_which_heat_is_carried_cm-1": {"50%": 50, "90%": 291}, "percent_of_heat_by_frequency_cm-1": {"0 to 100": 80, "100 to 200": 9, "200 to 300": 1, "300 to 400": 1, "400 to 500": 0, "500 to 600": 1, "600 to 700": 7, "over 700": 1}, "percent_of_heat_by_branch": {"1": 27, "2": 24, "3": 22, "4": 3, "5": 3, "6": 2, "7 to 39": 18}, "modes_that_carry_the_most_heat": [{"branch": 3, "at": "q = (1/11, 0, 0)", "equivalent_wavevectors": 2, "frequency_cm-1": 26, "speed_km_per_s": 4.4, "lifetime_ps": 13, "percent_of_heat": 2.1}, {"branch": 1, "at": "q = (1/11, −1/9, 0)", "equivalent_wavevectors": 2, "frequency_cm-1": 15, "speed_km_per_s": 2.9, "lifetime_ps": 28, "percent_of_heat": 1.9}, {"branch": 3, "at": "q = (0, 1/9, 0)", "equivalent_wavevectors": 2, "frequency_cm-1": 29, "speed_km_per_s": 4.2, "lifetime_ps": 12, "percent_of_heat": 1.8}, {"branch": 3, "at": "q = (0, 1/9, −1/7)", "equivalent_wavevectors": 2, "frequency_cm-1": 34, "speed_km_per_s": 3.9, "lifetime_ps": 11, "percent_of_heat": 1.6}, {"branch": 3, "at": "q = (1/11, 0, −1/7)", "equivalent_wavevectors": 2, "frequency_cm-1": 32, "speed_km_per_s": 3.8, "lifetime_ps": 10, "percent_of_heat": 1.4}, {"branch": 1, "at": "q = (0, 1/9, 0)", "equivalent_wavevectors": 2, "frequency_cm-1": 15, "speed_km_per_s": 2.8, "lifetime_ps": 21, "percent_of_heat": 1.4}, {"branch": 1, "at": "q = (1/11, 0, 0)", "equivalent_wavevectors": 2, "frequency_cm-1": 15, "speed_km_per_s": 3.2, "lifetime_ps": 15, "percent_of_heat": 1.3}, {"branch": 2, "at": "q = (1/11, 0, 0)", "equivalent_wavevectors": 2, "frequency_cm-1": 17, "speed_km_per_s": 2.8, "lifetime_ps": 19, "percent_of_heat": 1.3}], "heat_capacity_weighted_anharmonic_linewidth_percent_of_frequency": 3.2, "cubic_forces_at_classical_thermal_displacements_percent_of_harmonic": 16, "four_phonon_percent_of_heat_carrying_phonons_scattering": 13, "tunnelling_percent_of_conductivity": 13}, "ground_state": {"method": "r²SCAN+rVV10", "program": "dft", "energy_above_hull_meV_per_atom": 0, "magnetic_order": "none"}, "notes_on_the_results": {"notes": ["The direction of the lowest principal value lies 30° from the normal to a and b.", "The conductivity would be 19% higher without four-phonon scattering, and 1% higher in the relaxation-time approximation.", "Our own correction for the longest sound waves, which phono3py's mesh samples poorly, gives 10% of the conductivity.", "The grains' walls are taken to scatter every phonon. The conductivity in grains includes 0.20 W/(m K) of tunnelling, which was calculated again with the walls' scattering added to the modes' widths. The values by axis within one grain include tunnelling.", "Tunnelling isn't calculated again for the mean values without four-phonon scattering and with one isotope of each element, but is held at 0.20 W/(m K).", "By the fitted force constants, the lowest optical mode at Γ is 87 cm⁻¹, with 56% of its kinetic energy on Ba and 30% on F (15% on F2 and 10% on F3); and the lowest mode of the waves that double the cell, at q = (0, 0, 1/2), is 47 cm⁻¹, moving the atoms mostly along a, with 57% of its kinetic energy on Ba, 27% on F (10% on F4) and 15% on V. A mode can be low because its atoms are heavy, so these shares needn't show which atom is held most loosely.", "A separate calculation of its harmonic spectrum, by frozen waves, found no imaginary mode at its own wavevectors.", "The remaining notes are on the crystal's structure and ground state.", "The crystal's strongest bonds, judged by their lengths, formed layers before its relaxation, and now form a three-dimensional network."]}, "run_times": {"this_property": ["Drawing of randomly displaced supercells: 3 s on 4 vCPUs (AMD EPYC).", "r²SCAN+rVV10 single point, 98 runs: from 6 s (52 atoms, 2×2×2 k-mesh) to 17 s (65 atoms, 2×2×2 k-mesh) on 16 vCPUs, summing to 17 min.", "r²SCAN+rVV10 single point, 48 runs: from 12 s (39 atoms, 4 k-points) to 32 s (52 atoms, 4 k-points) on 4 vCPUs, summing to 14 min.", "r²SCAN DFPT permittivity and Born charges with their ground state (13 atoms, 48 k-points, further k-points of its own for the field's response): 16 s on 16 vCPUs (AMD EPYC).", "phono3py and FourPhonon, phonon Boltzmann transport with three-phonon scattering and randomly sampled four-phonon processes, after a fit of force constants to given forces (13 atoms, 693 three-phonon q-points): 8.2 min on 16 vCPUs (AMD EPYC).", "Together these used 7.7 vCPU-hours."]}}